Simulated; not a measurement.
{"formula": "RaBAsO5", "space_group": "P3_121", "property": "band gap", "method": {"name": "HSE06, without phonons or spin–orbit coupling, but for the values that name the coupling", "program": "dft", "known_error": "In our tests on crystals other than halides to which it gave 4 to 6 eV, HSE06 missed 14 measured band gaps by 0.4 eV on average, nearly always too narrow, and 28 edges of absorption by as much, either way."}, "notes": ["The change that spin–orbit coupling makes to the gap is from HSE06 made self-consistent with it.", "The remaining notes are on the crystal's structure and ground state.", "Nearly all the compounds of Ra from which the hull is built are copies of like elements' compounds, so a missing competing phase is likelier than usual."], "values": {"band_gap_eV": 5.7, "gap_type": "direct", "valence_top_at": "Γ", "conduction_bottom_at": "Γ", "least_direct_gap_eV": 5.7, "band_gap_with_spin_orbit_eV": 5.7, "least_direct_gap_with_spin_orbit_eV": 5.7}, "structure": {"cell": {"a": 7.452, "c": 7.215}, "sites": [["Ra", "3a", 0.392, 0, "1/3"], ["B", "3a", 0.9065, 0, "1/3"], ["As", "3b", 0.3877, 0, "5/6"], ["O", "3b", 0.9724, 0, "5/6"], ["O", "6c", 0.1389, 0.3151, 0.0226], ["O", "6c", 0.1546, 0.5772, 0.3074]], "relaxed_in": "r²SCAN", "starting_structure": "a guess, made by putting other elements into another crystal's structure, with its cell estimated from like compounds, by learned potentials and a fit to DFT's volumes"}, "ground_state": {"method": "r²SCAN", "program": "dft", "energy_above_hull_meV_per_atom": 0, "band_gap_eV": 4.49, "band_gap_with_spin_orbit_eV": 4.49, "magnetic_order": "none"}, "run_times": {"this_property": ["HSE06 single point with band energies (24 atoms, 18 k-points, bands at 3 k-points): 21 s on 32 vCPUs (AMD EPYC).", "HSE06 single point (24 atoms, 18 k-points): 11 s on 16 vCPUs (AMD EPYC).", "HSE06+SOC single point (24 atoms, 18 k-points): 3.7 min on 32 vCPUs (AMD EPYC).", "Together these used 2.2 vCPU-hours."]}}